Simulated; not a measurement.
{"material": "P6₃mc AlN(10-10) on Fm-3m CaTe(100)", "family": "junctions of semiconductors and insulators", "design": {"substrate": "CaTe", "film": "AlN", "fit": 1}, "method": "One abrupt interface between two stoichiometric slabs in vacuum, at 0 K, with the film strained to the substrate. Indices are on the axes of each space group's standard setting. Each crystal was relaxed beforehand in r²SCAN+rVV10 in VASP. The learned potential PET-MAD ranked its faces and endings, and with D3 chose the arrangement, and but for magnetic metals and some other magnets set the film's thinning and inner displacements and each slab's far face, which DFT holds as they are. r²SCAN+rVV10 in our DFT code (PAW, 480 eV, dipole correction) relaxed up to 6 Å on each side of the interface, and the same atoms of each slab alone, for up to three pairs of endings. The values are those of the pair with the highest work of separation less the cost of its two cuts, which is the potential's less what the bare slabs gain in DFT. Band edges are those of the unstrained bulk crystals in HSE06, plus any spin–orbit shift from r²SCAN in VASP, lined up by the atoms' potentials in each slab's middle, and followed to the interface along any field there.", "check_against_measurements": {"summary": "The valence offsets were compared with published measurements on 103 pairs, whatever face was measured, and the conduction offsets on 40, many of them derived from measured gaps. They were 0.91 and 0.93 eV off (root mean square). Half of the valence offsets were within 0.38 eV, but 19 missed by over 1 eV, and the worst by 3.9 eV. Sorted afterwards, those with a face that is said to be made neutral by a partly filled plane, or with a warning of a field, did no better than predicting no change, and those with a gap of over 6 eV were about 1.2 eV off. The work and the dipole are unchecked. About a fifth of the library was added after this comparison: most of its magnets, ordered alloys and semimetals, every crystal of over 24 atoms, and those with Pr, Nd or a noble gas.", "properties": {"valence offset": {"bar": "missed, with a mean error in a change of 0.92 eV, against a bar of 0.35 and 1.76 for predicting no change", "least_change_taken_as_resolved": "0.95 eV"}, "conduction offset": {"bar": "missed, with a mean error in a change of 0.70 eV, against a bar of 0.35 and 1.42 for predicting no change", "least_change_taken_as_resolved": "0.95 eV"}}}, "known_limit": "Our DFT code often warns that a k-mesh, which is shifted off Γ, lacks the crystal's symmetry. For 107 bulk crystals with that warning, the HSE06 gaps were within 0.1 eV of VASP's. Its effect on the slabs is untested.", "warnings": ["Nothing tests how far the two crystals would react in time, or whether this interface could be grown. Other faces, endings or oxygen contents can give very different values."], "substrate": {"formula": "CaTe", "space_group": "Fm-3m", "lattice_lengths_A": [6.36, 6.36, 6.36], "face": "(100)", "cells_in_the_ending": 1, "outer_planes_before_relaxing": "CaTe, CaTe at 3.2 Å", "on_the_relaxed_bare_face": "each element's outermost atom lies at a depth of 0.0 Å for Te and 0.2 Å for Ca", "hse06_gap_eV": 2.02, "r2scan_rvv10_gap_without_spin_orbit_coupling_eV": 1.9, "spin_orbit_coupling_included": true, "bare_ionisation_energy_eV": 4.66, "bare_electron_affinity_eV": 2.63}, "film": {"formula": "AlN", "space_group": "P6_3mc", "lattice_lengths_A": [3.102, 3.102, 4.972], "face": "(10-10)", "cells_in_the_ending": 1, "outer_planes_before_relaxing": "AlN, AlN at 0.9 Å, AlN at 2.7 Å", "on_the_relaxed_bare_face": "each element's outermost atom lies at a depth of 0.0 Å for N and 0.2 Å for Al", "note": "The lattice lengths are the unstrained crystal's, and the bare levels the strained film's.", "hse06_gap_eV": 5.64, "r2scan_rvv10_gap_without_spin_orbit_coupling_eV": 4.88, "spin_orbit_coupling_included": false, "bare_ionisation_energy_eV": 6.79, "bare_electron_affinity_eV": 1.14}, "fit": "4 cells of AlN(10-10) on 3 of CaTe(100), with [1-210] along [001], in 60.7 Å² and 148 atoms; the film is strained by +2.5% and −4.1% in the plane and +0.5% along its normal", "values": {"valence_offset_eV": -1.66, "conduction_offset_eV": 1.96, "work_of_separation_J_per_m2": 0.75, "shortest_distance_across_A": 2.47, "interface_dipole_eV": 0.47, "alignment": "straddling (type I), with the lower conduction edge in CaTe and the higher valence edge in CaTe"}, "standard_errors": {}, "definitions": {"valence_offset_eV": "The film's valence edge less the substrate's.", "conduction_offset_eV": "The film's conduction edge less the substrate's.", "work_of_separation_J_per_m2": "The energy to part the interface into two relaxed slabs, with the film still strained.", "shortest_distance_across_A": "The shortest distance between an atom of the substrate and one of the film.", "interface_dipole_eV": "How far joining raises the film's levels against the substrate's, from where a common vacuum level puts them."}, "search": ["the learned potential PET-MAD, with D3's dispersion, relaxed 32 placings, and has a work of separation of 0.80 J/m² for this one", "CaTe ends, before relaxing and in one cell of its face, in CaTe, CaTe at 3.2 Å", "AlN ends, before relaxing and in one cell of its face, in AlN, AlN at 0.9 Å, AlN at 2.7 Å"], "other_endings": [], "bonding": "shortest distance across 2.47 Å (N–Ca, the film's atom first); contacts within 1.17 times their covalent radii and 0.7 Å of both atoms' shortest: N–Ca 3.3 per nm² at 2.47–2.50 Å, Al–Te 4.9 per nm² at 2.76–3.02 Å, Al–Ca 3.3 per nm² at 3.10–3.18 Å", "structure": {"cell_A": [[4.497, 4.497, 0.0], [-8.994, 4.497, 0.0], [0.0, 0.0, 50.4]], "symbols": "Ca Te Ca Te Ca Te Ca Te Ca Te Ca Te Ca Te Ca Te Ca Te Ca Te Ca Te Ca Te Ca Te Ca Te Ca Te Ca Te Ca Te Ca Te Al N Al N Al N Al N Al N Al N Al N Al N Al N Al N Al N Al N Al N Al N Al N Al N Al N Al N Al N Al N Al N Al N Al N Al N Al N Al N Al N Al N Al N Al N Al N Al N Al N Al N Al N Al N Al N Al N Al N Al N Al N Al N Al N Al N Al N Al N Al N Al N Al N Al N Al N Al N Al N Al N Al N Al N", "substrate_atoms": 36, "positions_from_the_learned_potential_A": [[-2.24, 6.74, 7.57], [-4.49, 4.5, 7.4], [-4.49, 4.5, 10.61], [-2.25, 6.75, 10.66], [-2.25, 6.75, 13.81], [-4.5, 4.5, 13.81], [-4.5, 4.5, 16.99], [-2.25, 6.75, 16.99], [-2.31, 6.8, 20.17], [-4.45, 4.44, 20.18], [-4.34, 4.33, 23.58], [-2.44, 6.92, 23.36], [-6.74, 6.74, 7.57], [-8.99, 4.5, 7.4], [-8.99, 4.5, 10.61], [-6.74, 6.75, 10.66], [2.25, 2.25, 13.81], [0.0, 0.0, 13.81], [0.0, 0.0, 16.99], [2.25, 2.25, 16.99], [-6.68, 6.67, 20.19], [-0.03, 0.02, 20.13], [-0.1, 0.09, 23.41], [-6.56, 6.55, 23.28], [-2.24, 2.25, 7.57], [0.0, 4.5, 7.4], [0.01, 4.5, 10.61], [-2.25, 2.25, 10.66], [-2.25, 2.25, 13.81], [0.0, 4.5, 13.81], [0.0, 4.5, 16.99], [-2.25, 2.25, 16.99], [-2.24, 2.24, 20.09], [-0.01, 4.5, 20.22], [-0.24, 4.72, 23.3], [-2.2, 2.19, 23.27], [0.42, 1.79, 42.8], [-0.82, 3.04, 43.0], [-0.05, 4.51, 42.22], [-1.38, 5.84, 42.15], [1.62, 2.85, 40.3], [0.3, 4.17, 40.33], [1.07, 5.64, 39.46], [-4.76, 2.48, 39.45], [0.5, 1.72, 37.64], [-0.83, 3.04, 37.64], [-0.06, 4.53, 36.75], [-1.39, 5.85, 36.76], [1.63, 2.84, 34.94], [0.3, 4.17, 34.94], [1.06, 5.65, 34.05], [-4.76, 2.48, 34.06], [0.5, 1.72, 32.24], [-0.83, 3.04, 32.24], [-0.06, 4.53, 31.35], [-1.39, 5.85, 31.36], [1.64, 2.82, 29.52], [0.3, 4.17, 29.51], [1.07, 5.7, 28.71], [-4.77, 2.5, 28.65], [0.44, 1.65, 26.87], [-0.9, 2.94, 26.91], [0.03, 4.44, 26.43], [-1.22, 5.68, 26.05], [-5.2, 2.92, 42.8], [-6.44, 4.16, 43.0], [-5.67, 5.64, 42.22], [2.0, 2.47, 42.15], [-4.0, 3.97, 40.3], [-5.32, 5.29, 40.33], [-4.55, 6.77, 39.46], [3.11, 3.6, 39.45], [-5.12, 2.84, 37.64], [-6.45, 4.17, 37.64], [-5.68, 5.65, 36.75], [1.99, 2.48, 36.76], [-3.99, 3.96, 34.94], [-5.32, 5.29, 34.94], [-4.56, 6.77, 34.05], [3.11, 3.61, 34.06], [-5.12, 2.84, 32.24], [-6.45, 4.17, 32.24], [-5.68, 5.65, 31.35], [1.99, 2.48, 31.36], [-4.01, 3.98, 29.55], [-5.33, 5.3, 29.53], [-4.54, 6.77, 28.66], [3.15, 3.62, 28.69], [-5.09, 2.82, 26.77], [-6.43, 4.18, 26.78], [-5.89, 5.86, 26.09], [1.83, 2.64, 26.25], [2.67, 4.04, 42.8], [1.43, 5.28, 43.0], [-2.29, 2.26, 42.22], [-3.62, 3.59, 42.15], [-0.63, 0.6, 40.3], [-1.95, 1.92, 40.33], [-1.18, 3.39, 39.46], [-2.51, 4.73, 39.45], [2.75, 3.96, 37.64], [1.42, 5.29, 37.64], [-2.31, 2.28, 36.75], [-3.64, 3.61, 36.76], [-0.62, 0.59, 34.94], [-1.95, 1.92, 34.94], [-1.18, 3.4, 34.05], [-2.51, 4.73, 34.06], [2.75, 3.96, 32.24], [1.42, 5.29, 32.24], [-2.31, 2.28, 31.35], [-3.64, 3.61, 31.36], [-0.61, 0.58, 29.58], [-1.94, 1.91, 29.58], [-1.23, 3.39, 28.72], [-2.54, 4.73, 28.65], [2.82, 4.02, 26.86], [1.53, 5.37, 26.9], [-2.4, 2.37, 26.0], [-3.69, 3.66, 25.88], [-2.95, 5.17, 42.8], [-4.19, 6.41, 43.0], [-3.42, 7.88, 42.22], [-0.25, 0.22, 42.15], [-1.75, 6.22, 40.3], [-3.08, 7.54, 40.33], [-6.8, 4.52, 39.46], [0.86, 1.35, 39.45], [-2.87, 5.09, 37.64], [-4.2, 6.42, 37.64], [-3.43, 7.9, 36.75], [-0.26, 0.23, 36.76], [-1.75, 6.21, 34.94], [-3.07, 7.54, 34.94], [-6.8, 4.53, 34.05], [0.86, 1.36, 34.06], [-2.87, 5.09, 32.24], [-4.2, 6.42, 32.24], [-3.43, 7.9, 31.35], [-0.26, 0.23, 31.36], [-1.74, 6.2, 29.54], [-3.06, 7.53, 29.53], [-6.8, 4.51, 28.66], [0.85, 1.32, 28.69], [-2.85, 5.06, 26.77], [-4.21, 6.4, 26.78], [-3.42, 7.89, 26.02], [-0.21, 0.18, 25.87]], "relaxed_positions_A": [[-2.24, 6.74, 7.57], [-4.49, 4.5, 7.4], [-4.49, 4.5, 10.61], [-2.25, 6.75, 10.66], [-2.25, 6.75, 13.81], [-4.5, 4.5, 13.81], [-4.5, 4.5, 16.99], [-2.25, 6.75, 16.99], [-2.3, 6.79, 20.17], [-4.45, 4.44, 20.18], [-4.33, 4.32, 23.57], [-2.43, 6.91, 23.36], [-6.74, 6.74, 7.57], [-8.99, 4.5, 7.4], [-8.99, 4.5, 10.61], [-6.74, 6.75, 10.66], [2.25, 2.25, 13.81], [0.0, 0.0, 13.81], [0.0, 0.0, 16.99], [2.25, 2.25, 16.99], [-6.68, 6.67, 20.18], [-0.03, 0.02, 20.14], [-0.09, 0.08, 23.42], [-6.54, 6.53, 23.28], [-2.24, 2.25, 7.57], [0.0, 4.5, 7.4], [0.01, 4.5, 10.61], [-2.25, 2.25, 10.66], [-2.25, 2.25, 13.81], [0.0, 4.5, 13.81], [0.0, 4.5, 16.99], [-2.25, 2.25, 16.99], [-2.24, 2.23, 20.09], [-0.01, 4.5, 20.21], [-0.24, 4.72, 23.27], [-2.19, 2.18, 23.26], [0.42, 1.8, 42.82], [-0.83, 3.05, 43.02], [-0.05, 4.52, 42.24], [-1.38, 5.85, 42.17], [1.61, 2.86, 40.32], [0.29, 4.18, 40.35], [1.06, 5.65, 39.48], [-4.76, 2.49, 39.47], [0.49, 1.73, 37.66], [-0.83, 3.05, 37.66], [-0.07, 4.54, 36.77], [-1.39, 5.86, 36.78], [1.62, 2.85, 34.96], [0.29, 4.18, 34.96], [1.06, 5.66, 34.07], [-4.77, 2.49, 34.08], [0.49, 1.73, 32.26], [-0.83, 3.05, 32.26], [-0.07, 4.54, 31.37], [-1.39, 5.86, 31.38], [1.63, 2.84, 29.53], [0.29, 4.18, 29.53], [1.07, 5.71, 28.72], [-4.77, 2.52, 28.67], [0.44, 1.66, 26.87], [-0.91, 2.95, 26.92], [0.04, 4.43, 26.43], [-1.22, 5.69, 26.09], [-5.21, 2.93, 42.82], [-6.45, 4.17, 43.02], [-5.68, 5.65, 42.24], [1.99, 2.48, 42.17], [-4.01, 3.98, 40.32], [-5.33, 5.3, 40.35], [-4.56, 6.78, 39.48], [3.11, 3.61, 39.47], [-5.13, 2.85, 37.66], [-6.45, 4.18, 37.66], [-5.69, 5.66, 36.77], [1.98, 2.49, 36.78], [-4.0, 3.97, 34.96], [-5.33, 5.3, 34.96], [-4.56, 6.79, 34.07], [3.1, 3.62, 34.08], [-5.13, 2.85, 32.26], [-6.45, 4.18, 32.26], [-5.69, 5.66, 31.37], [1.98, 2.49, 31.38], [-4.01, 3.99, 29.56], [-5.34, 5.31, 29.55], [-4.55, 6.78, 28.67], [3.14, 3.63, 28.7], [-5.09, 2.82, 26.78], [-6.43, 4.19, 26.8], [-5.89, 5.86, 26.09], [1.83, 2.64, 26.26], [2.66, 4.05, 42.82], [1.42, 5.29, 43.02], [-2.3, 2.27, 42.24], [-3.63, 3.6, 42.17], [-0.64, 0.61, 40.32], [-1.96, 1.93, 40.35], [-1.18, 3.4, 39.48], [-2.52, 4.74, 39.47], [2.74, 3.97, 37.66], [1.42, 5.3, 37.66], [-2.32, 2.29, 36.77], [-3.64, 3.62, 36.78], [-0.63, 0.6, 34.96], [-1.96, 1.93, 34.96], [-1.19, 3.41, 34.07], [-2.52, 4.74, 34.08], [2.74, 3.97, 32.26], [1.42, 5.3, 32.26], [-2.32, 2.29, 31.37], [-3.64, 3.62, 31.38], [-0.62, 0.59, 29.59], [-1.95, 1.92, 29.6], [-1.24, 3.4, 28.72], [-2.54, 4.74, 28.67], [2.81, 4.03, 26.87], [1.52, 5.38, 26.92], [-2.4, 2.38, 26.0], [-3.69, 3.66, 25.89], [-2.96, 5.18, 42.82], [-4.2, 6.42, 43.02], [-3.43, 7.89, 42.24], [-0.26, 0.23, 42.17], [-1.76, 6.23, 40.32], [-3.08, 7.55, 40.35], [-6.81, 4.53, 39.48], [0.86, 1.36, 39.47], [-2.88, 5.1, 37.66], [-4.21, 6.43, 37.66], [-3.44, 7.91, 36.77], [-0.27, 0.24, 36.78], [-1.75, 6.22, 34.96], [-3.08, 7.55, 34.96], [-6.81, 4.54, 34.07], [0.85, 1.37, 34.08], [-2.88, 5.1, 32.26], [-4.21, 6.43, 32.26], [-3.44, 7.91, 31.37], [-0.27, 0.24, 31.38], [-1.74, 6.21, 29.55], [-3.07, 7.54, 29.55], [-6.81, 4.52, 28.67], [0.84, 1.33, 28.7], [-2.85, 5.06, 26.78], [-4.21, 6.41, 26.8], [-3.43, 7.9, 26.04], [-0.22, 0.19, 25.88]], "largest_force_eV_per_A": 0.041}, "run_times": ["structure search with the learned potential PET-MAD and D3 (148 atoms): 415 s on 16 vCPUs (AMD EPYC).", "r²SCAN+rVV10 potentials and edges of a bulk crystal in our DFT code, 2 runs (2 to 4 atoms): 4 s each on 16 vCPUs (AMD EPYC).", "HSE06 band edges of a bulk crystal in our DFT code, 2 runs (2 to 4 atoms): 4 to 8 s each on 16 vCPUs (AMD EPYC, Intel Xeon).", "r²SCAN+rVV10 relaxation of a slab in our DFT code, 3 runs (36 to 148 atoms): 37 to 282 s each on 16 vCPUs (AMD EPYC, Intel Xeon).", "r²SCAN+rVV10 single point of a slab in our DFT code, 3 runs (36 to 148 atoms): 24 to 123 s each on 16 vCPUs (AMD EPYC)."]}